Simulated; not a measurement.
{"formula": "LaGd3S6", "space_group": "P2_1/m", "property": "orbital make-up of the electronic states", "method": {"name": "r²SCAN, with Löwdin's projections of the states", "program": "our DFT code", "known_error": "In our tests on 61 crystals, our DFT code and VASP agreed within 0.05 eV on a centre and 1 point on a share nine times in ten, but another choice of orbitals often changes a share by 10 to 60% of itself, and typically moves a centre by 0.1 eV, or by 0.3 for an early metal's d and 0.7 for a metal's p."}, "notes": ["Our DFT code projects the states on free atoms' orbitals, made orthogonal by Löwdin's method, and our own script averages over energy, so counts and shares are approximate.", "A shell's centre is the mean energy of the middle 80% of its filled states, over all its element's atoms, and its marks are the means around their 10% and 90% points. Its count includes its share of the bonds, so a formally empty shell has one too.", "r²SCAN puts Gd's filled 4f states about 3 eV too high, and its empty ones too low.", "The shares of the highest filled and the lowest empty state are means over any states that are degenerate with them. Those within 0.3 eV can differ, since a flatter band nearby can outweigh that state.", "The rest of the states lies in shells that aren't named, such as most elements' outer s, or in no orbital, as between the atoms. Most metals' empty p shells aren't projected on, so their neighbours' counts and shares take in part of that weight.", "The d shells of La and Gd are wide enough to take in part of the neighbours' states, so their weight in the filled states can be too high.", "The f shell of La is empty in the free atom, so its count is mixed in from other states, and its weight in the filled states depends much on the projection.", "r²SCAN puts the empty f levels of La too low, so their share of the lowest empty states can be too high.", "These states are calculated without spin–orbit coupling, which would split Gd 4f.", "The remaining notes are on the crystal's structure and ground state.", "The gap in r²SCAN is typically 20 to 30% too narrow, by our tests.", "r²SCAN can choose the wrong magnetic order, or give one to a crystal that really has none."], "caution": "The crystal's structure or ground state is in some doubt; see the notes after the results.", "structure": {"cell": {"a": 11.19, "b": 4.057, "c": 11.482, "beta": 108.53}, "sites": [["La", "2e", 0.0499, 0.25, 0.1936], ["Gd", "2e", 0.1614, 0.25, 0.5868], ["Gd", "2e", 0.4423, 0.25, 0.3323], ["Gd", "2e", 0.68, 0.25, 0.0026], ["S", "2e", 0.1181, 0.25, 0.9623], ["S", "2e", 0.3953, 0.25, 0.5582], ["S", "2e", 0.4775, 0.25, 0.1105], ["S", "2e", 0.7337, 0.25, 0.7721], ["S", "2e", 0.805, 0.25, 0.2519], ["S", "2e", 0.9178, 0.25, 0.5941]], "relaxed_in": "r²SCAN", "starting_structure": "a guess, made by putting other elements into another crystal's structure, and relaxing or resizing it with learned potentials"}, "values": {"filled_shells": {"La 5d": {"electrons_per_atom": 1.7, "centre_eV": null, "lower_mark_eV": null, "upper_mark_eV": -1.1}, "La 4f": {"electrons_per_atom": 0.2, "centre_eV": -1.57, "lower_mark_eV": -4.7, "upper_mark_eV": -0.7}, "Gd 5d": {"electrons_per_atom": 1.8, "centre_eV": null, "lower_mark_eV": null, "upper_mark_eV": -1.2}, "Gd 4f": {"electrons_per_atom": 7.1, "centre_eV": -4.32, "lower_mark_eV": -4.4, "upper_mark_eV": -4.2}, "S 3p": {"electrons_per_atom": 4.7, "centre_eV": -2.02, "lower_mark_eV": -3.4, "upper_mark_eV": -0.8}}, "shares_within_0.3_eV_of_the_valence_band_top_percent": {"S 3p": 89, "Gd 5d": 3, "Gd 4f": 3, "La 4f": 1, "La 5d": 1, "the rest": 3}, "shares_within_0.3_eV_of_the_conduction_band_bottom_percent": {"Gd 5d": 41, "La 5d": 37, "S 3p": 9, "Gd 4f": 4, "La 4f": 3, "the rest": 5}, "shares_of_the_highest_filled_state_percent": {"S 3p": 92, "Gd 4f": 4, "Gd 5d": 1, "the rest": 3}, "shares_of_the_lowest_empty_state_percent": {"Gd 5d": 42, "La 5d": 37, "S 3p": 9, "Gd 4f": 4, "La 4f": 2, "the rest": 6}}, "ground_state": {"method": "r²SCAN", "program": "our DFT code", "energy_above_hull_meV_per_atom": 0, "magnetic_order": "antiferromagnetic", "kind_of_order_is_decided_in_this_method": false}, "notes_on_the_results": {"notes": ["Part of La 5d lies far down, among the s bands, which pull its lower mark down to −11.6 eV, and can pull its centre too, which comes out at −3.32 eV, so neither is given as a value.", "Part of Gd 5d lies far down, among the s bands, which pull its lower mark down to −11.7 eV, and can pull its centre too, which comes out at −3.47 eV, so neither is given as a value.", "Energies are from the valence-band top, and states are counted down to −12 eV, or −17 for La 5d, Gd 5d and S 3p. A shell may have gaps between its marks, so its centre is a mean and needn't be a level. Weight in a distant band can pull a mark far out, and the centre too.", "The remaining notes are on the crystal's structure and ground state.", "The magnetic order is undecided, since the lowest states are too close to rank with confidence."]}, "run_times": {"this_property": ["Our DFT code, r²SCAN single point with density of states (20 atoms, 54 k-points, 420-point k-mesh for the density of states, spin-polarised): 6.0 min on 16 vCPUs (Intel Xeon)."]}}